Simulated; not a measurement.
{"material": "P3₁12 V₆C₅(0001) on P6₃/mmc Al₅C₃N(0001)", "family": "metals on semiconductors and insulators", "design": {"substrate": "Al5C3N", "film": "V6C5", "fit": 1}, "method": "One abrupt interface between two stoichiometric slabs in vacuum, at 0 K, with the film strained to the substrate. Indices are on the axes of each space group's standard setting. Each crystal was relaxed beforehand in r²SCAN+rVV10 in VASP. The learned potential PET-MAD ranked its faces and endings, and with D3 chose the arrangement, and but for magnetic metals and some other magnets set the film's thinning and inner displacements and each slab's far face, which DFT holds as they are. r²SCAN+rVV10 in our DFT code (PAW, 480 eV, dipole correction) relaxed up to 6 Å on each side of the interface, and the same atoms of each slab alone, for up to three pairs of endings. The values are those of the pair with the highest work of separation less the cost of its two cuts, which is the potential's less what the bare slabs gain in DFT. Band edges are those of the unstrained bulk crystals in HSE06, plus any spin–orbit shift from r²SCAN in VASP, lined up by the atoms' potentials in each slab's middle, and followed to the interface along any field there.", "check_against_measurements": {"summary": "The barriers were compared with published measurements on 249 pairs, whatever face was measured and with a pair's two barriers related by its measured gap, and were 0.45 eV off for electrons and 0.53 for holes (root mean square), with the largest misses on wide gaps. Their differences between two substrates under one metal beat predicting none, though for electrons only narrowly without the gaps of over 5 eV, but those between two metals on one substrate didn't: they were 0.44 eV off against 0.38, though 70% of those measured at 0.2 eV or more had the right sign. The works were compared with those of 62 pairs, mostly from liquid drops on ceramics or glass and then raised by 28% (the median by which the solid metals' calculated surface energies exceed their liquids' measured surface tensions), and were 0.76 J/m² too high on average, most of all on nitrides, SiC and diamond, and their differences were worse than predicting none (1.04 against 0.54 J/m²). The dipole is unchecked. Where two metals' barriers were calculated to differ by 0.65 eV or more, the measured difference was typically a third of that, so a ranking of metals is the calculation's, and may not hold in real contacts. The 25 electron barriers that were calculated at 0.6 eV or less, with 1.5 eV or more for holes, were 0.5 eV too low on average. About a fifth of the library was added after this comparison: most of its magnets, ordered alloys and semimetals, every crystal of over 24 atoms, and those with Pr, Nd or a noble gas. Eleven electron barriers with those metals, seven of them Cr's, were then 0.77 eV off, or 0.43 without Cr on BN, which was 2.2 eV too low. Three more were stopped unfinished.", "properties": {"electron barrier": {"bar": "missed, with an error in a change of substrate of 0.63 eV, against a bar of 0.40 and 1.31 for predicting no change", "least_change_taken_as_resolved": "0.65 eV"}, "hole barrier": {"bar": "missed, with an error in a change of substrate of 0.80 eV, against a bar of 0.40 and 1.71 for predicting no change", "least_change_taken_as_resolved": "0.8 eV"}}, "failed": {"a barrier's change between two metals on one substrate": "an error of 0.44 eV, against a bar of 0.40 and 0.38 for predicting no change", "work of separation": "an error in a change of 1.04 J/m², against a bar of 0.45 and 0.54 for predicting no change"}}, "known_limit": "Against measurements of liquid metals on crystals with a gap, this method's works of separation did worse than predicting no change. They are those of ideal, clean faces, and can be many times the measured ones, above all on diamond, SiC and nitrides.", "warnings": ["Only those faces of V₆C₅ that have small cells were tried, so it may have one of lower energy.", "Nothing tests how far the two crystals would react in time, or whether this interface could be grown. Other faces, endings or oxygen contents can give very different values."], "substrate": {"formula": "Al5C3N", "space_group": "P6_3/mmc", "lattice_lengths_A": [3.322, 3.322, 20.757], "face": "(0001)", "cells_in_the_ending": 1, "outer_planes_before_relaxing": "AlC, Al at 2.2 Å", "on_the_relaxed_bare_face": "each element's outermost atom lies at a depth of 0.0 Å for Al, 0.2 Å for C and 8.4 Å for N", "hse06_gap_eV": 2.3, "r2scan_rvv10_gap_without_spin_orbit_coupling_eV": 1.8, "spin_orbit_coupling_included": false, "bare_ionisation_energy_eV": 4.83, "bare_electron_affinity_eV": 2.53}, "film": {"formula": "V6C5", "space_group": "P3_112", "lattice_lengths_A": [5.075, 5.075, 14.283], "face": "(0001)", "cells_in_the_ending": 1, "outer_planes_before_relaxing": "C, V₃ at 1.2 Å, C₃ at 2.4 Å (the cut goes through a plane of C₂, and leaves it partly filled, with C)", "on_the_relaxed_bare_face": "each element's outermost atom lies at a depth of 0.0 Å for C and 1.1 Å for V", "note": "The lattice lengths are the unstrained crystal's, and the bare levels the strained film's.", "bare_work_function_eV": 5.49}, "fit": "3 cells of V₆C₅(0001) on 7 of Al₅C₃N(0001), with [10-10] along [5-4-10], in 66.9 Å² and 225 atoms; the film is strained by +0.0% and +0.0% in the plane and +0.1% along its normal", "values": {"electron_barrier_eV": 0.7, "hole_barrier_eV": 1.6, "work_of_separation_J_per_m2": 2.16, "shortest_distance_across_A": 1.45, "interface_dipole_eV": 2.26}, "standard_errors": {}, "definitions": {"electron_barrier_eV": "The substrate's conduction edge less the Fermi level.", "hole_barrier_eV": "The Fermi level less the substrate's valence edge.", "work_of_separation_J_per_m2": "The energy to part the interface into two relaxed slabs, with the film still strained.", "shortest_distance_across_A": "The shortest distance between an atom of the substrate and one of the film.", "interface_dipole_eV": "How far joining raises the film's levels against the substrate's, from where a common vacuum level puts them."}, "search": ["the learned potential PET-MAD, with D3's dispersion, relaxed 64 placings of 2 pairs of endings, and has a work of separation of 2.36 J/m² for this one", "Al₅C₃N ends, before relaxing and in one cell of its face, in AlC, Al at 2.2 Å", "V₆C₅ ends, before relaxing and in one cell of its face, in C, V₃ at 1.2 Å, C₃ at 2.4 Å (the cut goes through a plane of C₂, and leaves it partly filled, with C)", "V₆C₅ is chiral, and the search may have laid it in either hand"], "other_endings": [], "bonding": "shortest distance across 1.45 Å (C–C, the film's atom first); contacts within 1.17 times their covalent radii and 0.7 Å of both atoms' shortest: C–C 4.5 per nm² at 1.45–1.47 Å, C–Al 4.5 per nm² at 2.11–2.14 Å, V–Al 13.5 per nm² at 2.61–2.89 Å, V–C 3.0 per nm² at 2.64–2.65 Å", "structure": {"cell_A": [[-1.661, 8.631, 0.0], [-6.645, -5.754, 0.0], [0.0, 0.0, 48.0]], "symbols": "Al N Al C Al C Al C Al Al N Al C Al C Al C Al Al N Al C Al C Al C Al Al N Al C Al C Al C Al Al N Al C Al C Al C Al Al N Al C Al C Al C Al Al N Al C Al C Al C Al Al N Al C Al C Al C Al Al N Al C Al C Al C Al Al N Al C Al C Al C Al Al N Al C Al C Al C Al Al N Al C Al C Al C Al Al N Al C Al C Al C Al Al N Al C Al C Al C Al C V V V C C C V V V C C V V V C C C V V V C C V V V C C C V V V C C V V V C C C V V V C C V V V C C C V V V C C V V V C C C V V V C C V V V C C C V V V C C V V V C C C V V V C C V V V C C C V V V C", "substrate_atoms": 126, "positions_from_the_learned_potential_A": [[-3.32, -1.92, 7.05], [-4.98, -2.88, 6.91], [-4.98, -2.88, 8.94], [-3.32, -1.92, 9.26], [-3.32, -1.92, 11.17], [-4.98, -2.88, 12.16], [-4.98, -0.96, 13.15], [-4.98, -0.96, 15.07], [-4.98, -2.88, 15.36], [-4.98, -0.96, 17.35], [-4.98, -2.88, 17.35], [-4.98, -2.88, 19.34], [-4.98, -0.96, 19.63], [-4.98, -0.97, 21.53], [-4.99, -2.89, 22.56], [-3.33, -1.92, 23.48], [-3.37, -1.89, 25.36], [-5.03, -2.94, 25.76], [-4.98, 0.96, 7.05], [-6.64, -0.0, 6.91], [-6.64, -0.0, 8.94], [-4.98, 0.96, 9.26], [-4.98, 0.96, 11.17], [-6.64, 0.0, 12.16], [-6.64, 1.92, 13.15], [-6.64, 1.92, 15.07], [-6.64, 0.0, 15.36], [-6.64, 1.92, 17.35], [-6.64, 0.0, 17.35], [-6.64, 0.0, 19.34], [-6.64, 1.92, 19.63], [-6.66, 1.91, 21.54], [-6.66, 0.01, 22.54], [-4.97, 0.96, 23.45], [-4.97, 0.96, 25.32], [-6.69, 0.07, 25.81], [-1.66, 0.96, 7.05], [-3.32, -0.0, 6.91], [-3.32, -0.0, 8.94], [-1.66, 0.96, 9.26], [-1.66, 0.96, 11.17], [-3.32, 0.0, 12.16], [-3.32, 1.92, 13.15], [-3.32, 1.92, 15.07], [-3.32, 0.0, 15.36], [-3.32, 1.92, 17.35], [-3.32, 0.0, 17.35], [-3.32, 0.0, 19.34], [-3.32, 1.92, 19.63], [-3.29, 1.92, 21.54], [-3.31, 0.0, 22.56], [-1.64, 0.97, 23.61], [-1.61, 1.0, 25.57], [-3.25, 0.02, 25.92], [-3.32, 3.83, 7.05], [-4.98, 2.87, 6.91], [-4.98, 2.87, 8.94], [-3.32, 3.83, 9.26], [-3.32, 3.84, 11.17], [-4.98, 2.88, 12.16], [-4.98, 4.8, 13.15], [-4.98, 4.8, 15.07], [-4.98, 2.88, 15.36], [-4.98, 4.8, 17.35], [-4.98, 2.88, 17.35], [-4.98, 2.88, 19.34], [-4.98, 4.8, 19.63], [-5.0, 4.78, 21.54], [-4.98, 2.88, 22.53], [-3.32, 3.85, 23.5], [-3.31, 3.86, 25.41], [-4.93, 2.94, 25.79], [-6.64, 3.83, 7.05], [-8.3, 2.87, 6.91], [-8.3, 2.87, 8.94], [-6.64, 3.83, 9.26], [-6.64, 3.84, 11.17], [0.0, 0.0, 12.16], [-6.64, -3.84, 13.15], [-6.64, -3.84, 15.07], [0.0, 0.0, 15.36], [-6.64, -3.84, 17.35], [0.0, 0.0, 17.35], [0.0, 0.0, 19.34], [-6.64, -3.84, 19.63], [-6.64, -3.85, 21.55], [-0.01, -0.0, 22.58], [-6.65, 3.79, 23.56], [-6.63, 3.79, 25.51], [-8.29, 2.87, 25.92], [-6.64, -1.92, 7.05], [-1.66, 2.87, 6.91], [-1.66, 2.87, 8.94], [-6.64, -1.92, 9.26], [-6.64, -1.92, 11.17], [-1.66, 2.88, 12.16], [-1.66, 4.8, 13.15], [-1.66, 4.8, 15.07], [-1.66, 2.88, 15.36], [-1.66, 4.8, 17.35], [-1.66, 2.88, 17.35], [-1.66, 2.88, 19.34], [-1.66, 4.8, 19.63], [-1.67, 4.83, 21.54], [-1.66, 2.88, 22.56], [-6.65, -1.9, 23.46], [-6.64, -1.87, 25.33], [-1.7, 2.92, 25.87], [-1.66, 6.71, 7.05], [-3.32, 5.75, 6.91], [-3.32, 5.75, 8.94], [-1.66, 6.71, 9.26], [-1.66, 6.71, 11.17], [-3.32, 5.75, 12.16], [-1.66, -0.96, 13.15], [-1.66, -0.96, 15.07], [-3.32, 5.75, 15.36], [-1.66, -0.96, 17.35], [-3.32, 5.75, 17.35], [-3.32, 5.75, 19.34], [-1.66, -0.96, 19.63], [-1.65, -0.94, 21.55], [-3.33, 5.76, 22.55], [-1.69, 6.73, 23.58], [-1.72, 6.73, 25.54], [-3.34, 5.73, 25.82], [-5.95, 4.66, 41.09], [-4.95, 3.46, 39.99], [-4.17, 0.5, 39.99], [-3.79, -2.52, 39.89], [-3.2, -0.81, 38.89], [-4.31, 4.95, 38.88], [-5.42, -2.73, 38.88], [-4.93, -1.05, 37.73], [-3.65, 6.56, 37.73], [-6.01, 4.5, 37.65], [-4.87, 3.32, 36.49], [-4.32, 0.45, 36.49], [-4.23, 4.82, 35.29], [-5.56, -2.75, 35.27], [-3.16, -0.7, 35.2], [-4.84, -1.13, 34.11], [-5.97, 4.62, 34.1], [-3.77, 6.54, 34.11], [-3.8, -2.53, 33.02], [-4.4, 0.58, 32.94], [-4.71, 3.36, 32.92], [-4.29, 4.94, 31.71], [-5.41, -2.76, 31.73], [-5.93, 4.67, 30.51], [-3.62, 6.44, 30.51], [-4.98, -1.15, 30.61], [-3.73, -2.41, 29.51], [-4.87, 3.35, 29.26], [-4.32, 0.46, 29.45], [-3.23, -0.86, 28.49], [-5.36, -2.6, 28.31], [-4.38, 5.07, 28.24], [-3.39, -2.06, 26.85], [-2.63, 0.82, 41.09], [-1.63, -0.38, 39.99], [-2.51, 5.3, 39.99], [-2.13, 2.28, 39.89], [-1.54, 3.98, 38.89], [-0.99, 1.11, 38.88], [-3.76, 2.07, 38.88], [-3.27, 3.75, 37.73], [-6.97, -3.03, 37.73], [-2.69, 0.67, 37.65], [-1.55, -0.51, 36.49], [-2.66, 5.25, 36.49], [-0.9, 0.98, 35.29], [-3.9, 2.04, 35.27], [-1.5, 4.1, 35.2], [-3.18, 3.66, 34.11], [-2.65, 0.78, 34.1], [-7.1, -3.05, 34.11], [-2.14, 2.27, 33.02], [-2.74, 5.37, 32.94], [-1.39, -0.47, 32.92], [-0.97, 1.09, 31.71], [-3.73, 2.08, 31.71], [-2.58, 0.93, 30.52], [-6.99, -3.2, 30.49], [-3.32, 3.64, 30.43], [-2.09, 2.39, 29.3], [-1.5, -0.51, 29.26], [-2.63, 5.27, 29.26], [-1.4, 3.99, 28.39], [-3.84, 1.94, 28.25], [-1.12, 1.09, 28.12], [-6.61, -1.84, 26.82], [-7.61, -0.14, 41.09], [-6.61, -1.34, 39.99], [-5.84, -4.29, 39.99], [-7.12, 1.32, 39.89], [-6.53, 3.02, 38.89], [-5.97, 0.15, 38.88], [-2.09, 6.86, 38.88], [-8.26, 2.79, 37.73], [-5.31, 1.77, 37.73], [-7.68, -0.29, 37.65], [-6.53, -1.47, 36.49], [-5.98, -4.34, 36.49], [-5.89, 0.02, 35.29], [-2.24, 6.84, 35.27], [-6.49, 3.14, 35.2], [-8.16, 2.7, 34.11], [-7.63, -0.18, 34.1], [-5.44, 1.74, 34.11], [-7.12, 1.31, 33.02], [-6.06, -4.22, 32.94], [-6.37, -1.43, 32.92], [-5.99, 0.18, 31.74], [-2.06, 6.89, 31.71], [-7.59, -0.0, 30.5], [-5.37, 1.71, 30.51], [-8.26, 2.7, 30.4], [-7.06, 1.46, 29.23], [-6.53, -1.47, 29.5], [-5.99, -4.31, 29.18], [-6.52, 3.09, 28.16], [-2.02, 6.84, 28.1], [-5.93, 0.09, 28.32], [-4.99, 1.07, 26.77]], "relaxed_positions_A": [[-3.32, -1.92, 7.05], [-4.98, -2.88, 6.91], [-4.98, -2.88, 8.94], [-3.32, -1.92, 9.26], [-3.32, -1.92, 11.17], [-4.98, -2.88, 12.16], [-4.98, -0.96, 13.15], [-4.98, -0.96, 15.07], [-4.98, -2.88, 15.36], [-4.98, -0.96, 17.35], [-4.98, -2.88, 17.35], [-4.98, -2.88, 19.34], [-4.98, -0.96, 19.63], [-4.98, -0.97, 21.55], [-4.98, -2.9, 22.56], [-3.31, -1.93, 23.5], [-3.34, -1.89, 25.38], [-4.98, -2.99, 25.85], [-4.98, 0.96, 7.05], [-6.64, -0.0, 6.91], [-6.64, -0.0, 8.94], [-4.98, 0.96, 9.26], [-4.98, 0.96, 11.17], [-6.64, 0.0, 12.16], [-6.64, 1.92, 13.15], [-6.64, 1.92, 15.07], [-6.64, 0.0, 15.36], [-6.64, 1.92, 17.35], [-6.64, 0.0, 17.35], [-6.64, 0.0, 19.34], [-6.64, 1.92, 19.63], [-6.65, 1.91, 21.55], [-6.65, -0.0, 22.55], [-4.96, 0.95, 23.48], [-4.98, 0.91, 25.35], [-6.71, 0.03, 25.89], [-1.66, 0.96, 7.05], [-3.32, -0.0, 6.91], [-3.32, -0.0, 8.94], [-1.66, 0.96, 9.26], [-1.66, 0.96, 11.17], [-3.32, 0.0, 12.16], [-3.32, 1.92, 13.15], [-3.32, 1.92, 15.07], [-3.32, 0.0, 15.36], [-3.32, 1.92, 17.35], [-3.32, 0.0, 17.35], [-3.32, 0.0, 19.34], [-3.32, 1.92, 19.63], [-3.29, 1.9, 21.55], [-3.3, -0.0, 22.56], [-1.62, 0.97, 23.62], [-1.57, 1.0, 25.57], [-3.2, 0.03, 25.98], [-3.32, 3.83, 7.05], [-4.98, 2.87, 6.91], [-4.98, 2.87, 8.94], [-3.32, 3.83, 9.26], [-3.32, 3.84, 11.17], [-4.98, 2.88, 12.16], [-4.98, 4.8, 13.15], [-4.98, 4.8, 15.07], [-4.98, 2.88, 15.36], [-4.98, 4.8, 17.35], [-4.98, 2.88, 17.35], [-4.98, 2.88, 19.34], [-4.98, 4.8, 19.63], [-5.0, 4.78, 21.55], [-4.98, 2.86, 22.52], [-3.31, 3.83, 23.47], [-3.3, 3.83, 25.37], [-4.89, 2.93, 25.88], [-6.64, 3.83, 7.05], [-8.3, 2.87, 6.91], [-8.3, 2.87, 8.94], [-6.64, 3.83, 9.26], [-6.64, 3.84, 11.17], [0.0, 0.0, 12.16], [-6.64, -3.84, 13.15], [-6.64, -3.84, 15.07], [0.0, 0.0, 15.36], [-6.64, -3.84, 17.35], [0.0, 0.0, 17.35], [0.0, 0.0, 19.34], [-6.64, -3.84, 19.63], [-6.64, -3.86, 21.55], [0.01, -0.01, 22.57], [-6.63, 3.77, 23.58], [-6.6, 3.74, 25.52], [-8.27, 2.86, 25.96], [-6.64, -1.92, 7.05], [-1.66, 2.87, 6.91], [-1.66, 2.87, 8.94], [-6.64, -1.92, 9.26], [-6.64, -1.92, 11.17], [-1.66, 2.88, 12.16], [-1.66, 4.8, 13.15], [-1.66, 4.8, 15.07], [-1.66, 2.88, 15.36], [-1.66, 4.8, 17.35], [-1.66, 2.88, 17.35], [-1.66, 2.88, 19.34], [-1.66, 4.8, 19.63], [-1.66, 4.82, 21.55], [-1.64, 2.86, 22.53], [-6.65, -1.93, 23.49], [-6.6, -1.92, 25.36], [-1.73, 2.9, 25.93], [-1.66, 6.71, 7.05], [-3.32, 5.75, 6.91], [-3.32, 5.75, 8.94], [-1.66, 6.71, 9.26], [-1.66, 6.71, 11.17], [-3.32, 5.75, 12.16], [-1.66, -0.96, 13.15], [-1.66, -0.96, 15.07], [-3.32, 5.75, 15.36], [-1.66, -0.96, 17.35], [-3.32, 5.75, 17.35], [-3.32, 5.75, 19.34], [-1.66, -0.96, 19.63], [-1.65, -0.95, 21.56], [-3.32, 5.76, 22.53], [-1.69, 6.72, 23.6], [-1.72, 6.72, 25.55], [-3.29, 5.66, 25.87], [-5.99, 4.7, 41.16], [-4.99, 3.5, 40.06], [-4.21, 0.54, 40.06], [-3.83, -2.47, 39.96], [-3.24, -0.77, 38.96], [-4.34, 4.99, 38.95], [-5.45, -2.69, 38.95], [-4.97, -1.01, 37.8], [-3.68, 6.6, 37.8], [-6.05, 4.54, 37.71], [-4.9, 3.37, 36.56], [-4.35, 0.49, 36.56], [-4.26, 4.86, 35.36], [-5.6, -2.71, 35.34], [-3.2, -0.66, 35.27], [-4.87, -1.09, 34.17], [-6.0, 4.66, 34.17], [-3.81, 6.58, 34.18], [-3.83, -2.49, 33.09], [-4.43, 0.62, 33.01], [-4.74, 3.41, 32.99], [-4.32, 4.98, 31.78], [-5.44, -2.71, 31.8], [-5.96, 4.73, 30.59], [-3.66, 6.48, 30.56], [-5.01, -1.11, 30.64], [-3.77, -2.37, 29.53], [-4.91, 3.38, 29.35], [-4.33, 0.51, 29.51], [-3.26, -0.83, 28.51], [-5.44, -2.59, 28.39], [-4.41, 5.1, 28.3], [-3.28, -2.02, 26.85], [-2.66, 0.87, 41.16], [-1.66, -0.33, 40.06], [-2.55, 5.34, 40.06], [-2.17, 2.32, 39.96], [-1.58, 4.03, 38.96], [-1.02, 1.15, 38.95], [-3.79, 2.11, 38.95], [-3.31, 3.79, 37.8], [-7.01, -2.99, 37.8], [-2.73, 0.71, 37.71], [-1.58, -0.47, 36.56], [-2.69, 5.29, 36.56], [-0.94, 1.02, 35.36], [-3.93, 2.08, 35.34], [-1.54, 4.14, 35.27], [-3.21, 3.7, 34.17], [-2.68, 0.82, 34.17], [-7.13, -3.01, 34.18], [-2.17, 2.31, 33.09], [-2.77, 5.41, 33.01], [-1.42, -0.43, 32.99], [-1.0, 1.14, 31.79], [-3.77, 2.12, 31.78], [-2.62, 0.97, 30.57], [-7.02, -3.15, 30.56], [-3.35, 3.69, 30.48], [-2.11, 2.43, 29.36], [-1.54, -0.47, 29.31], [-2.66, 5.31, 29.33], [-1.44, 4.02, 28.41], [-3.88, 1.99, 28.29], [-1.11, 1.14, 28.18], [-6.66, -1.96, 26.83], [-7.65, -0.09, 41.16], [-6.65, -1.29, 40.06], [-5.87, -4.25, 40.06], [-7.15, 1.36, 39.96], [-6.56, 3.07, 38.96], [-6.0, 0.19, 38.95], [-2.13, 6.9, 38.95], [-8.29, 2.83, 37.8], [-5.35, 1.81, 37.8], [-7.71, -0.25, 37.71], [-6.56, -1.43, 36.56], [-6.01, -4.3, 36.56], [-5.92, 0.06, 35.36], [-2.27, 6.88, 35.34], [-6.52, 3.18, 35.27], [-8.2, 2.74, 34.17], [-7.66, -0.14, 34.17], [-5.47, 1.78, 34.18], [-7.15, 1.35, 33.09], [-6.09, -4.18, 33.01], [-6.4, -1.39, 32.99], [-6.01, 0.22, 31.81], [-2.1, 6.93, 31.79], [-7.63, 0.03, 30.56], [-5.4, 1.75, 30.58], [-8.31, 2.73, 30.48], [-7.09, 1.51, 29.32], [-6.57, -1.41, 29.53], [-6.03, -4.28, 29.29], [-6.54, 3.13, 28.26], [-2.06, 6.87, 28.16], [-5.94, 0.17, 28.39], [-4.96, 1.03, 26.79]], "largest_force_eV_per_A": 0.054}, "run_times": ["structure search with the learned potential PET-MAD and D3 (225 atoms): 928 s on 16 vCPUs (AMD EPYC).", "r²SCAN+rVV10 potentials and edges of a bulk crystal in our DFT code (18 atoms): 10 s on 16 vCPUs (AMD EPYC).", "HSE06 band edges of a bulk crystal in our DFT code (18 atoms): 8 s on 16 vCPUs (AMD EPYC).", "r²SCAN+rVV10 relaxation of a slab in our DFT code, 3 runs (99 to 225 atoms): 54 to 502 s each on 16 vCPUs (Intel Xeon).", "r²SCAN+rVV10 single point of a slab in our DFT code, 3 runs (99 to 225 atoms): 53 to 584 s each on 16 vCPUs (AMD EPYC, Intel Xeon)."]}